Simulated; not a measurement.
{"material": "Ccce AuSn₄(001) on I4₁/amd TbPO₄(110)", "family": "metals on semiconductors and insulators", "design": {"substrate": "TbPO4", "film": "AuSn4", "fit": 1}, "method": "One abrupt interface between two stoichiometric slabs in vacuum, at 0 K, with the film strained to the substrate. Indices are on the axes of each space group's standard setting. Each crystal was relaxed beforehand in r²SCAN+rVV10 in VASP. The learned potential PET-MAD ranked its faces and endings, and with D3 chose the arrangement, and but for magnetic metals and some other magnets set the film's thinning and inner displacements and each slab's far face, which DFT holds as they are. r²SCAN+rVV10 in our DFT code (PAW, 480 eV, dipole correction) relaxed up to 6 Å on each side of the interface, and the same atoms of each slab alone, for up to three pairs of endings. The values are those of the pair with the highest work of separation less the cost of its two cuts, which is the potential's less what the bare slabs gain in DFT. Band edges are those of the unstrained bulk crystals in HSE06, plus any spin–orbit shift from r²SCAN in VASP, lined up by the atoms' potentials in each slab's middle, and followed to the interface along any field there.", "check_against_measurements": {"summary": "The barriers were compared with published measurements on 249 pairs, whatever face was measured and with a pair's two barriers related by its measured gap, and were 0.45 eV off for electrons and 0.53 for holes (root mean square), with the largest misses on wide gaps. Their differences between two substrates under one metal beat predicting none, though for electrons only narrowly without the gaps of over 5 eV, but those between two metals on one substrate didn't: they were 0.44 eV off against 0.38, though 70% of those measured at 0.2 eV or more had the right sign. The works were compared with those of 62 pairs, mostly from liquid drops on ceramics or glass and then raised by 28% (the median by which the solid metals' calculated surface energies exceed their liquids' measured surface tensions), and were 0.76 J/m² too high on average, most of all on nitrides, SiC and diamond, and their differences were worse than predicting none (1.04 against 0.54 J/m²). The dipole is unchecked. Where two metals' barriers were calculated to differ by 0.65 eV or more, the measured difference was typically a third of that, so a ranking of metals is the calculation's, and may not hold in real contacts. The 25 electron barriers that were calculated at 0.6 eV or less, with 1.5 eV or more for holes, were 0.5 eV too low on average. About a fifth of the library was added after this comparison: most of its magnets, ordered alloys and semimetals, every crystal of over 24 atoms, and those with Pr, Nd or a noble gas. Eleven electron barriers with those metals, seven of them Cr's, were then 0.77 eV off, or 0.43 without Cr on BN, which was 2.2 eV too low. Three more were stopped unfinished.", "properties": {"electron barrier": {"bar": "missed, with an error in a change of substrate of 0.63 eV, against a bar of 0.40 and 1.31 for predicting no change", "least_change_taken_as_resolved": "0.65 eV"}, "hole barrier": {"bar": "missed, with an error in a change of substrate of 0.80 eV, against a bar of 0.40 and 1.71 for predicting no change", "least_change_taken_as_resolved": "0.8 eV"}}, "failed": {"a barrier's change between two metals on one substrate": "an error of 0.44 eV, against a bar of 0.40 and 0.38 for predicting no change", "work of separation": "an error in a change of 1.04 J/m², against a bar of 0.45 and 0.54 for predicting no change"}}, "known_limit": "Against measurements of liquid metals on crystals with a gap, this method's works of separation did worse than predicting no change. They are those of ideal, clean faces, and can be many times the measured ones, above all on diamond, SiC and nitrides. Where our DFT code holds a lanthanide's 4f shell in the core, it uses pslibrary's PAW files with an added f projector. That projector was set by agreement with VASP, so a repeat in VASP isn't wholly independent.", "warnings": ["The 4f electrons of Tb are held in the core, as for a trivalent atom, by pslibrary's PAW files with an added f projector that was set by agreement with VASP.", "Nothing tests how far the two crystals would react in time, or whether this interface could be grown. Other faces, endings or oxygen contents can give very different values."], "substrate": {"formula": "TbPO4", "space_group": "I4_1/amd", "lattice_lengths_A": [6.882, 6.882, 6.04], "face": "(110)", "cells_in_the_ending": 1, "outer_planes_before_relaxing": "O₂, TbP at 0.9 Å, O₂ at 1.7 Å, O₂ at 2.4 Å", "on_the_relaxed_bare_face": "each element's outermost atom lies at a depth of 0.0 Å for O, 0.8 Å for P and 1.0 Å for Tb", "hse06_gap_eV": 7.91, "r2scan_rvv10_gap_without_spin_orbit_coupling_eV": 6.7, "spin_orbit_coupling_included": true, "bare_ionisation_energy_eV": 8.93, "bare_electron_affinity_eV": 1.02}, "film": {"formula": "AuSn4", "space_group": "Ccce", "lattice_lengths_A": [6.533, 11.803, 6.516], "face": "(001)", "cells_in_the_ending": 1, "outer_planes_before_relaxing": "Sn₂, Au at 1.1 Å, Sn₂ at 2.2 Å", "on_the_relaxed_bare_face": "each element's outermost atom lies at a depth of 0.0 Å for Sn and 1.4 Å for Au", "note": "The lattice lengths are the unstrained crystal's, and the bare levels the strained film's.", "bare_work_function_eV": 4.32}, "fit": "3 cells of AuSn₄(001) on 4 of TbPO₄(110), with [3-10] along [1-1-1], in 117.6 Å² and 252 atoms; the film is strained by +2.4% and −0.7% in the plane and −0.8% along its normal", "values": {"electron_barrier_eV": 2.96, "hole_barrier_eV": 4.95, "work_of_separation_J_per_m2": 0.35, "shortest_distance_across_A": 2.41, "interface_dipole_eV": 0.33}, "standard_errors": {}, "definitions": {"electron_barrier_eV": "The substrate's conduction edge less the Fermi level.", "hole_barrier_eV": "The Fermi level less the substrate's valence edge.", "work_of_separation_J_per_m2": "The energy to part the interface into two relaxed slabs, with the film still strained.", "shortest_distance_across_A": "The shortest distance between an atom of the substrate and one of the film.", "interface_dipole_eV": "How far joining raises the film's levels against the substrate's, from where a common vacuum level puts them."}, "search": ["the learned potential PET-MAD, with D3's dispersion, relaxed 32 placings, and has a work of separation of 0.39 J/m² for this one", "TbPO₄ ends, before relaxing and in one cell of its face, in O₂, TbP at 0.9 Å, O₂ at 1.7 Å, O₂ at 2.4 Å", "AuSn₄ ends, before relaxing and in one cell of its face, in Sn₂, Au at 1.1 Å, Sn₂ at 2.2 Å", "the potential has no spin, and was given Y in place of Tb"], "other_endings": [], "bonding": "shortest distance across 2.41 Å (Sn–O, the film's atom first); contacts within 1.17 times their covalent radii and 0.7 Å of both atoms' shortest: Sn–Tb 1.7 per nm² at 3.58 Å, Au–Tb 0.9 per nm² at 3.81 Å", "structure": {"cell_A": [[11.455, 0.0, 0.0], [-5.085, 10.264, 0.0], [0.0, 0.0, 46.08]], "symbols": "O O Tb P O O O O Tb P O O O O Tb P O O O O Tb P O O O O Tb P O O O O Tb P O O O O Tb P O O O O Tb P O O O O Tb P O O O O Tb P O O O O Tb P O O O O Tb P O O O O Tb P O O O O Tb P O O O O Tb P O O O O Tb P O O O O Tb P O O O O Tb P O O O O Tb P O O O O Tb P O O O O Tb P O O O O Tb P O O O O Tb P O O O O Tb P O O O O Tb P O O O O Tb P O O O O Tb P O O O O Tb P O O O O Tb P O O O O Tb P O O O O Tb P O O O O Tb P O O Sn Sn Au Sn Sn Sn Sn Au Sn Sn Sn Sn Au Sn Sn Sn Sn Au Sn Sn Sn Sn Au Sn Sn Sn Sn Au Sn Sn Sn Sn Au Sn Sn Sn Sn Au Sn Sn Sn Sn Au Sn Sn Sn Sn Au Sn Sn Sn Sn Au Sn Sn Sn Sn Au Sn Sn", "substrate_atoms": 192, "positions_from_the_learned_potential_A": [[4.51, 1.26, 6.87], [-1.32, 3.86, 6.86], [-2.22, 10.26, 7.87], [10.18, 2.56, 7.67], [3.18, 2.29, 8.56], [-0.0, 2.85, 8.57], [1.24, 0.35, 9.37], [1.94, 4.79, 9.37], [1.59, 2.57, 10.19], [11.45, 0.0, 10.21], [-0.21, 1.27, 11.06], [3.39, 3.87, 11.06], [0.53, 3.87, 11.77], [2.65, 1.26, 11.77], [-1.27, 2.57, 12.63], [2.86, 0.0, 12.63], [-0.91, 4.77, 13.48], [4.09, 0.36, 13.48], [2.82, 2.93, 14.21], [0.36, 2.2, 14.21], [-0.0, 0.0, 15.06], [1.59, 2.57, 15.06], [1.37, 3.83, 15.91], [1.81, 1.3, 15.91], [4.68, 1.3, 16.64], [-1.49, 3.83, 16.64], [2.86, 0.0, 17.49], [-1.27, 2.57, 17.49], [3.23, 2.2, 18.34], [-0.04, 2.93, 18.34], [1.23, 0.36, 19.07], [1.96, 4.77, 19.07], [1.59, 2.57, 19.93], [0.0, 0.0, 19.93], [-0.21, 1.26, 20.8], [3.39, 3.87, 20.8], [0.54, 3.86, 21.51], [2.63, 1.27, 21.55], [-1.25, 2.54, 22.35], [2.83, 0.0, 22.39], [-0.91, 4.77, 23.2], [4.08, 0.36, 23.23], [2.87, 2.9, 23.96], [0.35, 2.26, 24.03], [-5.08, 10.26, 24.87], [1.64, 2.54, 24.86], [1.57, 3.88, 25.68], [1.8, 1.29, 25.69], [1.97, 6.39, 6.87], [-3.86, 9.0, 6.86], [0.32, 5.13, 7.87], [7.64, 7.7, 7.67], [0.64, 7.42, 8.56], [-2.54, 7.98, 8.57], [-1.3, 5.48, 9.37], [-0.6, 9.92, 9.37], [-0.95, 7.7, 10.19], [8.91, 5.13, 10.21], [-2.75, 6.4, 11.06], [0.85, 9.0, 11.06], [-2.01, 9.0, 11.77], [0.11, 6.4, 11.77], [-3.81, 7.7, 12.63], [0.32, 5.13, 12.63], [-3.45, 9.9, 13.48], [1.55, 5.49, 13.48], [0.28, 8.06, 14.21], [-2.18, 7.34, 14.21], [-2.54, 5.13, 15.06], [-0.95, 7.7, 15.06], [-1.17, 8.96, 15.91], [-0.73, 6.44, 15.91], [2.13, 6.44, 16.64], [-4.03, 8.96, 16.64], [0.32, 5.13, 17.49], [-3.81, 7.7, 17.49], [0.69, 7.34, 18.34], [-2.59, 8.06, 18.34], [-1.31, 5.49, 19.07], [-0.59, 9.9, 19.07], [-0.95, 7.7, 19.93], [-2.54, 5.13, 19.93], [-2.76, 6.39, 20.8], [0.85, 9.01, 20.8], [-2.03, 9.01, 21.54], [0.1, 6.4, 21.51], [7.61, 7.72, 22.35], [0.31, 5.13, 22.34], [-3.48, 9.91, 23.25], [1.54, 5.5, 23.2], [0.32, 8.01, 23.98], [-2.21, 7.36, 23.93], [-2.54, 5.13, 24.67], [-0.96, 7.65, 24.82], [-1.11, 8.96, 25.64], [-0.85, 6.38, 25.64], [10.24, 1.26, 6.87], [4.41, 3.86, 6.86], [3.5, 10.26, 7.87], [4.46, 2.56, 7.67], [8.9, 2.29, 8.56], [5.73, 2.85, 8.57], [6.97, 0.35, 9.37], [7.67, 4.79, 9.37], [7.32, 2.57, 10.19], [5.73, 0.0, 10.21], [5.52, 1.27, 11.06], [9.12, 3.87, 11.06], [6.26, 3.87, 11.77], [8.38, 1.26, 11.77], [4.46, 2.57, 12.63], [8.59, 0.0, 12.63], [4.82, 4.77, 13.48], [9.82, 0.36, 13.48], [8.55, 2.93, 14.21], [6.09, 2.2, 14.21], [5.73, 0.0, 15.06], [7.32, 2.57, 15.06], [7.1, 3.83, 15.91], [7.54, 1.3, 15.91], [10.4, 1.3, 16.64], [4.24, 3.83, 16.64], [8.59, 0.0, 17.49], [4.46, 2.57, 17.49], [8.96, 2.2, 18.34], [5.68, 2.93, 18.34], [6.95, 0.36, 19.07], [7.68, 4.77, 19.07], [7.32, 2.57, 19.93], [5.73, 0.0, 19.93], [5.52, 1.26, 20.8], [9.13, 3.87, 20.8], [6.27, 3.87, 21.51], [8.4, 1.25, 21.54], [4.46, 2.56, 22.32], [3.54, 10.26, 22.39], [4.83, 4.77, 23.2], [9.85, 0.35, 23.25], [8.58, 2.9, 23.93], [6.05, 2.25, 23.99], [5.73, 0.0, 24.67], [7.33, 2.62, 24.82], [7.23, 3.89, 25.65], [7.48, 1.31, 25.64], [7.7, 6.39, 6.87], [1.87, 9.0, 6.86], [6.04, 5.13, 7.87], [1.91, 7.7, 7.67], [6.36, 7.42, 8.56], [3.18, 7.98, 8.57], [4.43, 5.48, 9.37], [5.12, 9.92, 9.37], [4.78, 7.7, 10.19], [3.18, 5.13, 10.21], [2.98, 6.4, 11.06], [6.58, 9.0, 11.06], [3.72, 9.0, 11.77], [5.84, 6.4, 11.77], [1.91, 7.7, 12.63], [6.05, 5.13, 12.63], [2.28, 9.9, 13.48], [7.28, 5.49, 13.48], [6.0, 8.06, 14.21], [3.55, 7.34, 14.21], [3.18, 5.13, 15.06], [4.78, 7.7, 15.06], [4.56, 8.96, 15.91], [5.0, 6.44, 15.91], [7.86, 6.44, 16.64], [1.69, 8.96, 16.64], [6.05, 5.13, 17.49], [1.91, 7.7, 17.49], [6.41, 7.34, 18.34], [3.14, 8.06, 18.34], [4.41, 5.49, 19.07], [5.14, 9.9, 19.07], [4.78, 7.7, 19.93], [3.18, 5.13, 19.93], [2.98, 6.39, 20.8], [6.58, 9.01, 20.8], [3.74, 8.99, 21.55], [5.83, 6.4, 21.52], [1.91, 7.71, 22.32], [6.06, 5.13, 22.34], [2.29, 9.9, 23.23], [7.29, 5.5, 23.2], [6.02, 8.0, 24.04], [3.5, 7.36, 23.96], [3.19, 5.13, 24.61], [4.73, 7.72, 24.87], [4.57, 8.98, 25.69], [4.8, 6.39, 25.69], [1.88, 0.61, 39.21], [4.09, 2.85, 39.22], [-2.32, 8.57, 38.03], [0.39, 8.77, 37.35], [0.48, 4.94, 37.34], [2.62, 0.3, 36.09], [3.33, 3.13, 36.11], [0.44, 6.85, 35.09], [-0.55, 9.33, 34.03], [1.42, 4.36, 34.03], [1.78, 0.78, 32.94], [4.18, 2.65, 32.94], [-2.33, 8.55, 31.82], [0.35, 8.81, 30.95], [0.54, 4.93, 31.02], [2.7, 0.24, 29.63], [3.22, 3.26, 29.51], [0.46, 6.8, 28.92], [-0.4, 9.15, 27.85], [0.84, 4.25, 27.95], [2.3, 7.45, 39.21], [4.52, 9.7, 39.22], [3.19, 5.15, 38.03], [5.9, 5.34, 37.35], [5.99, 1.52, 37.34], [3.05, 7.15, 36.09], [3.76, 9.97, 36.11], [5.95, 3.43, 35.09], [4.96, 5.91, 34.03], [6.94, 0.94, 34.03], [2.21, 7.62, 32.94], [4.61, 9.49, 32.94], [3.19, 5.14, 31.8], [5.84, 5.35, 31.02], [6.03, 1.48, 30.95], [3.16, 7.02, 29.51], [3.68, 10.04, 29.64], [5.92, 3.48, 28.92], [5.54, 6.03, 27.95], [6.78, 1.12, 27.86], [7.82, 4.03, 39.21], [-1.42, 6.27, 39.22], [8.71, 1.73, 38.03], [-0.04, 1.92, 37.35], [6.42, 8.36, 37.34], [8.56, 3.73, 36.09], [-2.18, 6.55, 36.11], [0.01, 0.01, 35.09], [-0.98, 2.49, 34.03], [7.36, 7.78, 34.03], [7.72, 4.2, 32.94], [-1.33, 6.07, 32.94], [8.71, 1.73, 31.82], [-0.14, 2.06, 30.75], [6.52, 8.22, 30.75], [8.66, 3.63, 29.54], [-2.28, 6.65, 29.55], [0.0, 0.0, 28.88], [10.3, 2.1, 27.57], [-3.92, 8.18, 27.56]], "relaxed_positions_A": [[4.51, 1.26, 6.87], [-1.32, 3.86, 6.86], [-2.22, 10.26, 7.87], [10.18, 2.56, 7.67], [3.18, 2.29, 8.56], [-0.0, 2.85, 8.57], [1.24, 0.35, 9.37], [1.94, 4.79, 9.37], [1.59, 2.57, 10.19], [11.45, 0.0, 10.21], [-0.21, 1.27, 11.06], [3.39, 3.87, 11.06], [0.53, 3.87, 11.77], [2.65, 1.26, 11.77], [-1.27, 2.57, 12.63], [2.86, 0.0, 12.63], [-0.91, 4.77, 13.48], [4.09, 0.36, 13.48], [2.82, 2.93, 14.21], [0.36, 2.2, 14.21], [0.0, 0.0, 15.06], [1.59, 2.57, 15.06], [1.37, 3.83, 15.91], [1.81, 1.3, 15.91], [4.68, 1.3, 16.64], [-1.49, 3.83, 16.64], [2.86, 0.0, 17.49], [-1.27, 2.57, 17.49], [3.23, 2.2, 18.34], [-0.04, 2.93, 18.34], [1.23, 0.36, 19.07], [1.96, 4.77, 19.07], [1.59, 2.57, 19.93], [0.0, 0.0, 19.93], [-0.22, 1.26, 20.78], [3.4, 3.87, 20.78], [0.55, 3.87, 21.51], [2.62, 1.27, 21.53], [-1.24, 2.54, 22.39], [2.83, 0.0, 22.39], [-0.91, 4.76, 23.21], [4.09, 0.36, 23.21], [2.88, 2.9, 23.97], [0.36, 2.25, 24.03], [-5.08, 10.26, 24.95], [1.65, 2.54, 24.87], [1.55, 3.86, 25.68], [1.83, 1.28, 25.69], [1.97, 6.39, 6.87], [-3.86, 9.0, 6.86], [0.32, 5.13, 7.87], [7.64, 7.7, 7.67], [0.64, 7.42, 8.56], [-2.54, 7.98, 8.57], [-1.3, 5.48, 9.37], [-0.6, 9.92, 9.37], [-0.95, 7.7, 10.19], [8.91, 5.13, 10.21], [-2.75, 6.4, 11.06], [0.85, 9.0, 11.06], [-2.01, 9.0, 11.77], [0.11, 6.4, 11.77], [-3.81, 7.7, 12.63], [0.32, 5.13, 12.63], [-3.45, 9.9, 13.48], [1.55, 5.49, 13.48], [0.28, 8.06, 14.21], [-2.18, 7.34, 14.21], [-2.54, 5.13, 15.06], [-0.95, 7.7, 15.06], [-1.17, 8.96, 15.91], [-0.73, 6.44, 15.91], [2.13, 6.44, 16.64], [-4.03, 8.96, 16.64], [0.32, 5.13, 17.49], [-3.81, 7.7, 17.49], [0.69, 7.34, 18.34], [-2.59, 8.06, 18.34], [-1.31, 5.49, 19.07], [-0.59, 9.9, 19.07], [-0.95, 7.7, 19.93], [-2.54, 5.13, 19.93], [-2.77, 6.4, 20.78], [0.86, 9.0, 20.78], [-2.02, 9.01, 21.52], [0.1, 6.39, 21.51], [7.61, 7.72, 22.39], [0.32, 5.13, 22.36], [-3.48, 9.91, 23.25], [1.56, 5.49, 23.2], [0.32, 8.02, 23.98], [-2.19, 7.35, 23.91], [-2.54, 5.13, 24.75], [-0.96, 7.66, 24.81], [-1.13, 8.98, 25.6], [-0.84, 6.4, 25.65], [10.24, 1.26, 6.87], [4.41, 3.86, 6.86], [3.5, 10.26, 7.87], [4.46, 2.56, 7.67], [8.9, 2.29, 8.56], [5.73, 2.85, 8.57], [6.97, 0.35, 9.37], [7.67, 4.79, 9.37], [7.32, 2.57, 10.19], [5.73, 0.0, 10.21], [5.52, 1.27, 11.06], [9.12, 3.87, 11.06], [6.26, 3.87, 11.77], [8.38, 1.26, 11.77], [4.46, 2.57, 12.63], [8.59, 0.0, 12.63], [4.82, 4.77, 13.48], [9.82, 0.36, 13.48], [8.55, 2.93, 14.21], [6.09, 2.2, 14.21], [5.73, 0.0, 15.06], [7.32, 2.57, 15.06], [7.1, 3.83, 15.91], [7.54, 1.3, 15.91], [10.4, 1.3, 16.64], [4.24, 3.83, 16.64], [8.59, 0.0, 17.49], [4.46, 2.57, 17.49], [8.96, 2.2, 18.34], [5.68, 2.93, 18.34], [6.95, 0.36, 19.07], [7.68, 4.77, 19.07], [7.32, 2.57, 19.93], [5.73, 0.0, 19.93], [5.51, 1.26, 20.78], [9.14, 3.87, 20.78], [6.27, 3.87, 21.51], [8.39, 1.25, 21.52], [4.45, 2.56, 22.35], [3.54, 10.26, 22.39], [4.82, 4.77, 23.2], [9.85, 0.35, 23.25], [8.56, 2.92, 23.91], [6.04, 2.25, 23.98], [5.73, 0.0, 24.72], [7.33, 2.6, 24.81], [7.21, 3.87, 25.64], [7.5, 1.29, 25.6], [7.7, 6.39, 6.87], [1.87, 9.0, 6.86], [6.04, 5.13, 7.87], [1.91, 7.7, 7.67], [6.36, 7.42, 8.56], [3.18, 7.98, 8.57], [4.43, 5.48, 9.37], [5.12, 9.92, 9.37], [4.78, 7.7, 10.19], [3.18, 5.13, 10.21], [2.98, 6.4, 11.06], [6.58, 9.0, 11.06], [3.72, 9.0, 11.77], [5.84, 6.4, 11.77], [1.91, 7.7, 12.63], [6.05, 5.13, 12.63], [2.28, 9.9, 13.48], [7.28, 5.49, 13.48], [6.0, 8.06, 14.21], [3.55, 7.34, 14.21], [3.18, 5.13, 15.06], [4.78, 7.7, 15.06], [4.56, 8.96, 15.91], [5.0, 6.44, 15.91], [7.86, 6.44, 16.64], [1.69, 8.96, 16.64], [6.05, 5.13, 17.49], [1.91, 7.7, 17.49], [6.41, 7.34, 18.34], [3.14, 8.06, 18.34], [4.41, 5.49, 19.07], [5.14, 9.9, 19.07], [4.78, 7.7, 19.93], [3.18, 5.13, 19.93], [2.97, 6.39, 20.78], [6.59, 9.0, 20.78], [3.75, 8.99, 21.53], [5.82, 6.4, 21.51], [1.92, 7.7, 22.35], [6.05, 5.14, 22.36], [2.28, 9.9, 23.21], [7.28, 5.5, 23.21], [6.01, 8.02, 24.03], [3.49, 7.36, 23.97], [3.18, 5.13, 24.69], [4.72, 7.73, 24.87], [4.55, 8.98, 25.69], [4.82, 6.41, 25.68], [1.87, 0.61, 39.24], [4.09, 2.85, 39.25], [-2.32, 8.57, 38.07], [0.39, 8.77, 37.38], [0.47, 4.94, 37.38], [2.62, 0.31, 36.13], [3.33, 3.13, 36.14], [0.43, 6.85, 35.12], [-0.55, 9.34, 34.06], [1.42, 4.36, 34.06], [1.77, 0.78, 32.97], [4.18, 2.65, 32.98], [-2.35, 8.57, 31.85], [0.35, 8.8, 30.99], [0.52, 4.91, 31.05], [2.71, 0.23, 29.62], [3.17, 3.28, 29.56], [0.49, 6.78, 28.95], [-0.39, 9.12, 27.89], [0.83, 4.23, 27.99], [2.3, 7.45, 39.24], [4.51, 9.7, 39.25], [3.19, 5.15, 38.07], [5.9, 5.35, 37.38], [5.99, 1.52, 37.38], [3.04, 7.15, 36.13], [3.76, 9.97, 36.14], [5.94, 3.43, 35.12], [4.96, 5.91, 34.06], [6.93, 0.94, 34.06], [2.2, 7.62, 32.97], [4.6, 9.5, 32.98], [3.19, 5.14, 31.81], [5.85, 5.36, 31.05], [6.03, 1.48, 31.0], [3.2, 6.99, 29.56], [3.67, 10.04, 29.63], [5.89, 3.49, 28.95], [5.54, 6.04, 27.99], [6.77, 1.15, 27.89], [7.81, 4.03, 39.24], [-1.43, 6.28, 39.25], [8.7, 1.73, 38.07], [-0.04, 1.92, 37.38], [6.42, 8.37, 37.38], [8.56, 3.73, 36.13], [-2.18, 6.55, 36.14], [0.0, 0.01, 35.12], [-0.98, 2.49, 34.06], [7.36, 7.78, 34.06], [7.72, 4.2, 32.97], [-1.34, 6.07, 32.98], [8.72, 1.71, 31.85], [-0.13, 2.03, 30.75], [6.5, 8.25, 30.75], [8.64, 3.6, 29.58], [-2.26, 6.68, 29.58], [0.0, 0.0, 28.77], [10.23, 2.15, 27.55], [-3.86, 8.12, 27.55]], "largest_force_eV_per_A": 0.037}, "run_times": ["structure search with the learned potential PET-MAD and D3 (252 atoms): 611 s on 16 vCPUs (Intel Xeon).", "r²SCAN+rVV10 potentials and edges of a bulk crystal in our DFT code (12 atoms): 5 s on 16 vCPUs (AMD EPYC).", "HSE06 band edges of a bulk crystal in our DFT code (12 atoms): 36 s on 16 vCPUs (AMD EPYC).", "r²SCAN+rVV10 relaxation of a slab in our DFT code, 3 runs (60 to 252 atoms): 119 to 1,584 s each on 16 vCPUs (Intel Xeon).", "r²SCAN+rVV10 single point of a slab in our DFT code (252 atoms): 611 s on 60 vCPUs (AMD EPYC).", "r²SCAN+rVV10 single point of a slab in our DFT code, 2 runs (60 to 192 atoms): 176 to 402 s each on 16 vCPUs (Intel Xeon)."]}